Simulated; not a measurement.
{"formula": "AgAlP2S6", "space_group": "Fdd2", "property": "effective masses", "method": {"name": "r²SCAN without spin–orbit coupling or phonons, as the bare bands' conductivity masses, averaged over each edge's carriers at 300 K", "program": "The DFT code and BoltzTraP2 26.3.1", "known_error": "We have no test on bands as narrow as its holes', whose masses depend strongly on the functional, and whose real carriers often hop as small polarons, while in our tests the electrons' masses of 12 semiconductors were 8% off HSE06's."}, "notes": ["A carrier's mass is the harmonic mean over directions.", "The distance to the next band is the least at one k-point, among the states within 0.1 eV of the edge.", "The remaining notes are on the crystal's structure and ground state.", "r²SCAN puts Cu's and Ag's filled d levels too high, so such a compound's gap is typically 0.6 to 1.1 eV too narrow, and can close."], "values": {"electron_mass_mₑ": 0.89, "electron_masses_by_direction_mₑ": {"along c": 0.38, "along b": 2.5, "along a": 2.6}, "electron_density_of_states_mass_mₑ": 1.4, "effective_density_of_conduction_states_at_300_K_per_cm3": 4.2e+19, "conduction_bottom_at": "Γ", "distance_to_the_next_conduction_band_eV": 0.65, "hole_mass_mₑ": 3.2, "hole_masses_by_direction_mₑ": {"along c": 1.6, "along b": 5.1, "along a": 10}, "hole_density_of_states_mass_mₑ": 5.4, "effective_density_of_valence_states_at_300_K_per_cm3": 3.1e+20, "valence_top_at": "Γ", "distance_to_the_next_valence_band_eV": 0.0}, "structure": {"cell": {"a": 7.941, "b": 10.835, "c": 20.786}, "sites": [["Ag", "8a", 0, 0, 0], ["Al", "8a", 0, 0, 0.3304], ["P", "16b", 0.1132, 0.4408, 0.671], ["S", "16b", 0.0054, 0.2762, 0.8421], ["S", "16b", 0.0205, 0.2442, 0.5043], ["S", "16b", 0.0297, 0.265, 0.6643]], "relaxed_in": "r²SCAN", "starting_structure": "a guess, made by putting other elements into another crystal's structure, and relaxing or resizing it with learned potentials"}, "ground_state": {"method": "r²SCAN", "program": "dft", "energy_above_hull_meV_per_atom": 0, "magnetic_order": "none"}, "run_times": {"this_property": ["r²SCAN single point with band energies, 6 runs (20 atoms, 32 k-points): from 13 s (bands at 30 k-points) to 61 s (bands at 249 k-points) on 16 vCPUs (AMD EPYC), summing to 4.0 min.", "r²SCAN single point with band energies (20 atoms, 32 k-points, bands at 1 k-point): 18 s on 4 vCPUs (AMD EPYC).", "BoltzTraP2, band interpolation and Boltzmann transport (20 atoms, 6 bands, 595 irreducible k-points): 18 s on 4 vCPUs (AMD EPYC).", "Together these used 67 vCPU-minutes."]}}